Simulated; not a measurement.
{"material": "P6₃/mmc Be(10-10) on Pnna GeAsSe(001)", "family": "metals on semiconductors and insulators", "design": {"substrate": "GeAsSe", "film": "Be", "fit": 1}, "method": "One abrupt interface between two stoichiometric slabs in vacuum, at 0 K, with the film strained to the substrate. Indices are on the axes of each space group's standard setting. Each crystal was relaxed beforehand in r²SCAN+rVV10 in VASP. The learned potential PET-MAD ranked its faces and endings, and with D3 chose the arrangement, and but for magnetic metals and some other magnets set the film's thinning and inner displacements and each slab's far face, which DFT holds as they are. r²SCAN+rVV10 in our DFT code (PAW, 480 eV, dipole correction) relaxed up to 6 Å on each side of the interface, and the same atoms of each slab alone, for up to three pairs of endings. The values are those of the pair with the highest work of separation less the cost of its two cuts, which is the potential's less what the bare slabs gain in DFT. Band edges are those of the unstrained bulk crystals in HSE06, plus any spin–orbit shift from r²SCAN in VASP, lined up by the atoms' potentials in each slab's middle, and followed to the interface along any field there.", "check_against_measurements": {"summary": "The barriers were compared with published measurements on 249 pairs, whatever face was measured and with a pair's two barriers related by its measured gap, and were 0.45 eV off for electrons and 0.53 for holes (root mean square), with the largest misses on wide gaps. Their differences between two substrates under one metal beat predicting none, though for electrons only narrowly without the gaps of over 5 eV, but those between two metals on one substrate didn't: they were 0.44 eV off against 0.38, though 70% of those measured at 0.2 eV or more had the right sign. The works were compared with those of 62 pairs, mostly from liquid drops on ceramics or glass and then raised by 28% (the median by which the solid metals' calculated surface energies exceed their liquids' measured surface tensions), and were 0.76 J/m² too high on average, most of all on nitrides, SiC and diamond, and their differences were worse than predicting none (1.04 against 0.54 J/m²). The dipole is unchecked. Where two metals' barriers were calculated to differ by 0.65 eV or more, the measured difference was typically a third of that, so a ranking of metals is the calculation's, and may not hold in real contacts. The 25 electron barriers that were calculated at 0.6 eV or less, with 1.5 eV or more for holes, were 0.5 eV too low on average. About a fifth of the library was added after this comparison: most of its magnets, ordered alloys and semimetals, every crystal of over 24 atoms, and those with Pr, Nd or a noble gas. Eleven electron barriers with those metals, seven of them Cr's, were then 0.77 eV off, or 0.43 without Cr on BN, which was 2.2 eV too low. Three more were stopped unfinished.", "properties": {"electron barrier": {"bar": "missed, with an error in a change of substrate of 0.63 eV, against a bar of 0.40 and 1.31 for predicting no change", "least_change_taken_as_resolved": "0.65 eV"}, "hole barrier": {"bar": "missed, with an error in a change of substrate of 0.80 eV, against a bar of 0.40 and 1.71 for predicting no change", "least_change_taken_as_resolved": "0.8 eV"}}, "failed": {"a barrier's change between two metals on one substrate": "an error of 0.44 eV, against a bar of 0.40 and 0.38 for predicting no change", "work of separation": "an error in a change of 1.04 J/m², against a bar of 0.45 and 0.54 for predicting no change"}}, "known_limit": "Against measurements of liquid metals on crystals with a gap, this method's works of separation did worse than predicting no change. They are those of ideal, clean faces, and can be many times the measured ones, above all on diamond, SiC and nitrides.", "warnings": ["Nothing tests how far the two crystals would react in time, or whether this interface could be grown. Other faces, endings or oxygen contents can give very different values."], "substrate": {"formula": "GeAsSe", "space_group": "Pnna", "lattice_lengths_A": [5.091, 10.189, 11.843], "face": "(001)", "cells_in_the_ending": 1, "outer_planes_before_relaxing": "As₂Se₂, Ge₃ at 1.6 Å, Ge at 1.8 Å", "on_the_relaxed_bare_face": "each element's outermost atom lies at a depth of 0.0 Å for Se, 0.3 Å for As and 1.5 Å for Ge", "hse06_gap_eV": 2.28, "r2scan_rvv10_gap_without_spin_orbit_coupling_eV": 1.83, "spin_orbit_coupling_included": true, "bare_ionisation_energy_eV": 6.04, "bare_electron_affinity_eV": 3.76}, "film": {"formula": "Be", "space_group": "P6_3/mmc", "lattice_lengths_A": [2.261, 2.261, 3.574], "face": "(10-10)", "cells_in_the_ending": 1, "outer_planes_before_relaxing": "Be, Be at 0.7 Å, Be at 2.0 Å, Be at 2.6 Å", "note": "The lattice lengths are the unstrained crystal's, and the bare levels the strained film's.", "bare_work_function_eV": 4.6}, "fit": "13 cells of Be(10-10) on 2 of GeAsSe(001), with [1-212] along [100], in 103.7 Å² and 252 atoms; the film is strained by +3.5% and −4.6% in the plane and +0.2% along its normal", "values": {"electron_barrier_eV": 0.76, "hole_barrier_eV": 1.52, "work_of_separation_J_per_m2": 0.84, "shortest_distance_across_A": 2.2, "interface_dipole_eV": 0.08}, "standard_errors": {}, "definitions": {"electron_barrier_eV": "The substrate's conduction edge less the Fermi level.", "hole_barrier_eV": "The Fermi level less the substrate's valence edge.", "work_of_separation_J_per_m2": "The energy to part the interface into two relaxed slabs, with the film still strained.", "shortest_distance_across_A": "The shortest distance between an atom of the substrate and one of the film.", "interface_dipole_eV": "How far joining raises the film's levels against the substrate's, from where a common vacuum level puts them."}, "search": ["the learned potential PET-MAD, with D3's dispersion, relaxed 32 placings, and has a work of separation of 0.89 J/m² for this one", "GeAsSe ends, before relaxing and in one cell of its face, in As₂Se₂, Ge₃ at 1.6 Å, Ge at 1.8 Å", "Be ends, before relaxing and in one cell of its face, in Be, Be at 0.7 Å, Be at 2.0 Å, Be at 2.6 Å"], "other_endings": [], "bonding": "shortest distance across 2.20 Å (Be–Se, the film's atom first); contacts within 1.17 times their covalent radii and 0.7 Å of both atoms' shortest: Be–Se 7.7 per nm² at 2.20–2.46 Å, Be–As 4.8 per nm² at 2.26–2.50 Å", "structure": {"cell_A": [[-10.182, 0.0, 0.0], [-5.091, -10.189, 0.0], [0.0, 0.0, 48.0]], "symbols": "Se Se As As Ge Ge Ge Ge As As Se Se Se Se As As Ge Ge Ge Ge As As Se Se Se Se As As Ge Ge Ge Ge As As Se Se Se Se As As Ge Ge Ge Ge As As Se Se Se Se As As Ge Ge Ge Ge As As Se Se Se Se As As Ge Ge Ge Ge As As Se Se Se Se As As Ge Ge Ge Ge As As Se Se Se Se As As Ge Ge Ge Ge As As Se Se Be Be Be Be Be Be Be Be Be Be Be Be Be Be Be Be Be Be Be Be Be Be Be Be Be Be Be Be Be Be Be Be Be Be Be Be Be Be Be Be Be Be Be Be Be Be Be Be Be Be Be Be Be Be Be Be Be Be Be Be Be Be Be Be Be Be Be Be Be Be Be Be Be Be Be Be Be Be Be Be Be Be Be Be Be Be Be Be Be Be Be Be Be Be Be Be Be Be Be Be Be Be Be Be Be Be Be Be Be Be Be Be Be Be Be Be Be Be Be Be Be Be Be Be Be Be Be Be Be Be Be Be Be Be Be Be Be Be Be Be Be Be Be Be Be Be Be Be Be Be Be Be Be Be Be Be", "substrate_atoms": 96, "positions_from_the_learned_potential_A": [[-5.44, -8.61, 7.26], [-7.28, -1.58, 7.26], [-9.78, -4.22, 7.53], [-8.03, -5.96, 7.53], [-1.27, -0.0, 8.74], [-8.66, -2.55, 8.93], [-9.15, -7.63, 8.93], [-6.36, -5.09, 9.14], [-9.78, -0.87, 10.34], [-8.04, -9.31, 10.33], [-5.46, -6.7, 10.61], [-7.26, -3.49, 10.61], [-9.82, -3.5, 13.24], [-8.0, -6.69, 13.24], [-5.49, -9.32, 13.47], [-7.24, -0.87, 13.47], [-8.91, -5.09, 14.72], [-6.59, -7.64, 14.9], [-6.14, -2.55, 14.9], [-3.82, 0.0, 15.07], [-5.49, -5.97, 16.32], [-7.24, -4.22, 16.32], [-9.82, -1.59, 16.56], [-8.0, -8.6, 16.56], [-5.46, -8.6, 19.16], [-7.27, -1.59, 19.16], [-9.78, -4.22, 19.39], [-8.04, -5.97, 19.39], [-1.27, 0.0, 20.64], [-8.69, -2.55, 20.82], [-9.13, -7.64, 20.82], [-6.36, -5.09, 20.99], [-9.78, -0.87, 22.24], [-8.04, -9.32, 22.24], [-5.46, -6.69, 22.48], [-7.27, -3.5, 22.48], [-9.75, -3.42, 25.19], [-7.93, -6.59, 25.13], [-5.49, -9.27, 25.19], [-7.24, -0.92, 25.17], [-8.87, -5.06, 26.64], [-6.55, -7.67, 26.74], [-6.2, -2.53, 26.73], [-3.83, -0.01, 26.72], [-5.48, -6.04, 28.26], [-7.25, -4.17, 28.25], [-10.19, -1.27, 28.41], [-8.22, -8.48, 28.34], [-10.53, -8.61, 7.26], [-2.19, -1.58, 7.26], [-4.69, -4.22, 7.53], [-13.13, -5.96, 7.53], [-6.36, -0.0, 8.74], [-3.57, -2.55, 8.93], [-4.06, -7.63, 8.93], [-11.45, -5.09, 9.14], [-4.69, -0.87, 10.34], [-13.13, -9.31, 10.33], [-10.56, -6.7, 10.61], [-2.17, -3.49, 10.61], [-4.73, -3.5, 13.24], [-13.09, -6.69, 13.24], [-10.58, -9.32, 13.47], [-2.15, -0.87, 13.47], [-3.82, -5.09, 14.72], [-11.68, -7.64, 14.9], [-11.23, -2.55, 14.9], [-8.91, 0.0, 15.07], [-10.58, -5.97, 16.32], [-2.15, -4.22, 16.32], [-4.73, -1.59, 16.56], [-13.09, -8.6, 16.56], [-10.55, -8.6, 19.16], [-2.18, -1.59, 19.16], [-4.69, -4.22, 19.39], [-13.13, -5.97, 19.39], [-6.36, 0.0, 20.64], [-3.6, -2.55, 20.82], [-4.04, -7.64, 20.82], [-11.46, -5.09, 20.99], [-4.69, -0.87, 22.24], [-13.13, -9.32, 22.24], [-10.55, -6.69, 22.48], [-2.18, -3.5, 22.48], [-4.8, -3.61, 25.13], [-13.19, -6.79, 25.2], [-10.56, -9.33, 25.13], [-2.17, -0.86, 25.14], [-3.87, -5.13, 26.65], [-11.54, -7.69, 26.65], [-11.38, -2.51, 26.66], [-8.9, -0.01, 26.73], [-10.59, -5.96, 28.11], [-12.31, -4.26, 28.12], [-4.51, -1.73, 28.32], [-12.68, -8.96, 28.4], [-6.56, -2.39, 40.74], [-5.98, -0.43, 40.17], [-5.78, -3.17, 38.84], [-5.19, -1.21, 38.2], [-6.56, -2.38, 36.9], [-5.97, -0.43, 36.25], [-5.78, -3.17, 34.98], [-5.19, -1.21, 34.32], [-6.57, -2.38, 33.04], [-5.98, -0.42, 32.36], [-5.77, -3.16, 31.11], [-5.18, -1.2, 30.37], [-9.31, -4.74, 40.74], [-8.72, -2.78, 40.17], [-8.52, -5.52, 38.84], [-7.93, -3.56, 38.2], [-9.3, -4.74, 36.9], [-8.71, -2.78, 36.25], [-8.52, -5.52, 34.98], [-7.93, -3.56, 34.32], [-9.31, -4.74, 33.04], [-8.71, -2.79, 32.35], [-8.51, -5.53, 31.1], [-7.89, -3.59, 30.35], [-2.26, -1.6, 40.74], [-6.76, -9.83, 40.17], [-1.47, -2.38, 38.84], [-0.88, -0.42, 38.2], [-2.25, -1.6, 36.9], [-6.76, -9.83, 36.25], [-1.47, -2.39, 34.98], [-0.88, -0.43, 34.32], [-2.25, -1.6, 33.04], [-6.75, -9.84, 32.35], [-1.48, -2.39, 31.1], [-0.86, -0.44, 30.37], [-5.0, -3.95, 40.74], [-4.41, -2.0, 40.17], [-4.21, -4.74, 38.84], [-3.63, -2.78, 38.2], [-5.0, -3.95, 36.9], [-4.41, -1.99, 36.25], [-4.21, -4.74, 34.98], [-3.62, -2.78, 34.33], [-4.99, -3.95, 33.04], [-4.42, -1.98, 32.36], [-4.22, -4.74, 31.1], [-3.64, -2.77, 30.48], [-7.74, -6.3, 40.74], [-7.15, -4.35, 40.17], [-6.96, -7.09, 38.84], [-6.37, -5.13, 38.2], [-7.74, -6.3, 36.9], [-7.15, -4.35, 36.25], [-6.95, -7.09, 34.98], [-6.36, -5.13, 34.32], [-7.74, -6.31, 33.04], [-7.16, -4.34, 32.37], [-6.96, -7.1, 31.11], [-6.37, -5.14, 30.51], [-10.48, -8.66, 40.74], [-9.89, -6.7, 40.17], [-9.7, -9.44, 38.84], [-9.11, -7.48, 38.2], [-10.48, -8.65, 36.9], [-9.89, -6.7, 36.25], [-9.69, -9.44, 34.98], [-9.11, -7.48, 34.33], [-10.48, -8.66, 33.04], [-9.9, -6.69, 32.37], [-9.7, -9.44, 31.11], [-9.09, -7.5, 30.47], [-8.13, -0.82, 40.74], [-12.63, -9.05, 40.17], [-7.35, -1.6, 38.84], [-11.85, -9.83, 38.2], [-8.13, -0.82, 36.9], [-12.63, -9.05, 36.25], [-7.34, -1.6, 34.98], [-11.85, -9.83, 34.32], [-8.12, -0.82, 33.03], [-12.63, -9.04, 32.33], [-7.34, -1.6, 31.06], [-11.86, -9.82, 30.38], [-10.87, -3.17, 40.74], [-10.28, -1.21, 40.17], [-10.09, -3.95, 38.84], [-9.5, -1.99, 38.2], [-10.87, -3.17, 36.9], [-10.28, -1.21, 36.25], [-10.08, -3.95, 34.98], [-9.5, -1.99, 34.31], [-10.86, -3.18, 33.03], [-10.28, -1.22, 32.33], [-10.08, -3.96, 31.06], [-9.47, -2.01, 30.38], [-3.43, -5.52, 40.74], [-2.84, -3.56, 40.17], [-12.83, -6.3, 38.84], [-12.24, -4.34, 38.2], [-3.43, -5.52, 36.9], [-2.84, -3.56, 36.25], [-12.82, -6.31, 34.98], [-12.24, -4.35, 34.32], [-3.42, -5.53, 33.04], [-2.83, -3.57, 32.37], [-12.83, -6.3, 31.06], [-12.28, -4.32, 30.38], [-6.17, -7.87, 40.74], [-5.58, -5.91, 40.17], [-5.39, -8.65, 38.84], [-4.8, -6.69, 38.2], [-6.17, -7.87, 36.9], [-5.58, -5.91, 36.25], [-5.38, -8.66, 34.98], [-4.8, -6.7, 34.32], [-6.16, -7.89, 33.04], [-5.57, -5.93, 32.37], [-5.39, -8.66, 31.06], [-4.85, -6.67, 30.35], [-3.82, -0.03, 40.74], [-8.32, -8.27, 40.17], [-3.04, -0.82, 38.84], [-7.54, -9.05, 38.2], [-3.82, -0.03, 36.9], [-8.32, -8.26, 36.25], [-3.03, -0.82, 34.98], [-7.54, -9.05, 34.32], [-3.82, -0.04, 33.05], [-8.31, -8.28, 32.36], [-3.03, -0.82, 31.1], [-7.55, -9.06, 30.37], [-12.05, -7.09, 40.74], [-11.46, -5.13, 40.17], [-11.26, -7.87, 38.84], [-10.67, -5.91, 38.2], [-12.04, -7.09, 36.9], [-11.46, -5.13, 36.25], [-11.26, -7.87, 34.98], [-10.67, -5.91, 34.32], [-12.05, -7.08, 33.03], [-11.46, -5.13, 32.34], [-11.25, -7.88, 31.11], [-10.64, -5.95, 30.37], [-14.79, -9.44, 40.74], [-4.02, -7.48, 40.17], [-8.91, -0.03, 38.84], [-13.42, -8.26, 38.2], [-14.79, -9.44, 36.9], [-4.01, -7.48, 36.25], [-8.91, -0.04, 34.98], [-13.41, -8.27, 34.31], [-14.79, -9.44, 33.03], [-4.02, -7.48, 32.35], [-8.91, -0.04, 31.12], [-13.44, -8.26, 30.38]], "relaxed_positions_A": [[-5.44, -8.61, 7.26], [-7.28, -1.58, 7.26], [-9.78, -4.22, 7.53], [-8.03, -5.96, 7.53], [-1.27, 0.0, 8.74], [-8.66, -2.55, 8.93], [-9.15, -7.63, 8.93], [-6.36, -5.09, 9.14], [-9.78, -0.87, 10.34], [-8.04, -9.31, 10.33], [-5.46, -6.7, 10.61], [-7.26, -3.49, 10.61], [-9.82, -3.5, 13.24], [-8.0, -6.69, 13.24], [-5.49, -9.32, 13.47], [-7.24, -0.87, 13.47], [-8.91, -5.09, 14.72], [-6.59, -7.64, 14.9], [-6.14, -2.55, 14.9], [-3.82, 0.0, 15.07], [-5.49, -5.97, 16.32], [-7.24, -4.22, 16.32], [-9.82, -1.59, 16.56], [-8.0, -8.6, 16.56], [-5.46, -8.6, 19.16], [-7.27, -1.59, 19.16], [-9.78, -4.22, 19.39], [-8.04, -5.97, 19.39], [-1.27, 0.0, 20.64], [-8.69, -2.55, 20.82], [-9.13, -7.64, 20.82], [-6.36, -5.09, 20.99], [-9.78, -0.87, 22.24], [-8.04, -9.32, 22.24], [-5.46, -6.69, 22.48], [-7.27, -3.5, 22.48], [-9.67, -3.4, 25.34], [-7.86, -6.59, 25.23], [-5.64, -9.43, 24.96], [-7.12, -0.69, 24.82], [-8.76, -5.07, 26.78], [-6.46, -7.82, 26.75], [-6.34, -2.32, 26.77], [-3.86, -0.06, 26.83], [-5.52, -6.15, 28.34], [-7.13, -4.12, 28.33], [-10.17, -1.21, 28.43], [-8.21, -8.47, 28.39], [-10.53, -8.61, 7.26], [-2.19, -1.58, 7.26], [-4.69, -4.22, 7.53], [-13.13, -5.96, 7.53], [-6.36, 0.0, 8.74], [-3.57, -2.55, 8.93], [-4.06, -7.63, 8.93], [-11.45, -5.09, 9.14], [-4.69, -0.87, 10.34], [-13.13, -9.31, 10.33], [-10.56, -6.7, 10.61], [-2.17, -3.49, 10.61], [-4.73, -3.5, 13.24], [-13.09, -6.69, 13.24], [-10.58, -9.32, 13.47], [-2.15, -0.87, 13.47], [-3.82, -5.09, 14.72], [-11.68, -7.64, 14.9], [-11.23, -2.55, 14.9], [-8.91, 0.0, 15.07], [-10.58, -5.97, 16.32], [-2.15, -4.22, 16.32], [-4.73, -1.59, 16.56], [-13.09, -8.6, 16.56], [-10.55, -8.6, 19.16], [-2.18, -1.59, 19.16], [-4.69, -4.22, 19.39], [-13.13, -5.97, 19.39], [-6.36, 0.0, 20.64], [-3.6, -2.55, 20.82], [-4.04, -7.64, 20.82], [-11.46, -5.09, 20.99], [-4.69, -0.87, 22.24], [-13.13, -9.32, 22.24], [-10.55, -6.69, 22.48], [-2.18, -3.5, 22.48], [-4.91, -3.58, 25.26], [-13.24, -6.78, 25.3], [-10.49, -9.23, 25.14], [-2.23, -0.95, 25.17], [-3.96, -5.13, 26.74], [-11.56, -7.7, 26.73], [-11.36, -2.5, 26.76], [-8.89, -0.04, 26.46], [-10.59, -5.96, 28.14], [-12.32, -4.28, 28.14], [-4.49, -1.85, 28.44], [-12.72, -9.03, 28.4], [-6.56, -2.39, 40.83], [-5.97, -0.43, 40.25], [-5.77, -3.17, 38.92], [-5.19, -1.22, 38.29], [-6.56, -2.39, 36.99], [-5.97, -0.43, 36.34], [-5.77, -3.18, 35.06], [-5.18, -1.22, 34.39], [-6.56, -2.39, 33.1], [-5.97, -0.43, 32.39], [-5.76, -3.17, 31.16], [-5.17, -1.21, 30.43], [-9.3, -4.74, 40.83], [-8.71, -2.79, 40.25], [-8.52, -5.53, 38.92], [-7.93, -3.57, 38.29], [-9.3, -4.74, 36.99], [-8.71, -2.78, 36.34], [-8.51, -5.53, 35.06], [-7.92, -3.57, 34.38], [-9.3, -4.75, 33.09], [-8.71, -2.79, 32.37], [-8.52, -5.55, 31.14], [-7.91, -3.6, 30.4], [-2.25, -1.61, 40.83], [-6.75, -9.84, 40.25], [-1.47, -2.39, 38.92], [-0.88, -0.43, 38.29], [-2.25, -1.61, 36.99], [-6.75, -9.84, 36.34], [-1.46, -2.39, 35.06], [-0.87, -0.43, 34.39], [-2.24, -1.61, 33.1], [-6.74, -9.84, 32.4], [-1.46, -2.39, 31.15], [-0.87, -0.45, 30.42], [-4.99, -3.96, 40.83], [-4.4, -2.0, 40.25], [-4.21, -4.74, 38.92], [-3.62, -2.78, 38.29], [-4.99, -3.96, 36.99], [-4.4, -2.0, 36.34], [-4.2, -4.75, 35.06], [-3.62, -2.78, 34.4], [-4.98, -3.96, 33.1], [-4.4, -1.99, 32.39], [-4.2, -4.73, 31.13], [-3.62, -2.75, 30.48], [-7.73, -6.31, 40.83], [-7.14, -4.35, 40.25], [-6.95, -7.09, 38.92], [-6.36, -5.13, 38.29], [-7.73, -6.31, 36.99], [-7.14, -4.35, 36.34], [-6.94, -7.1, 35.06], [-6.36, -5.14, 34.38], [-7.74, -6.32, 33.1], [-7.15, -4.35, 32.38], [-6.96, -7.11, 31.16], [-6.36, -5.14, 30.49], [-10.48, -8.66, 40.83], [-9.89, -6.7, 40.25], [-9.69, -9.44, 38.92], [-9.1, -7.49, 38.29], [-10.47, -8.66, 36.99], [-9.88, -6.7, 36.34], [-9.69, -9.45, 35.06], [-9.1, -7.49, 34.4], [-10.48, -8.66, 33.1], [-9.88, -6.71, 32.4], [-9.69, -9.45, 31.17], [-9.09, -7.52, 30.48], [-8.13, -0.83, 40.83], [-12.63, -9.06, 40.25], [-7.34, -1.61, 38.92], [-11.84, -9.84, 38.29], [-8.12, -0.82, 36.99], [-12.62, -9.05, 36.34], [-7.34, -1.61, 35.06], [-11.84, -9.84, 34.39], [-8.12, -0.83, 33.09], [-12.62, -9.05, 32.37], [-7.33, -1.61, 31.11], [-11.84, -9.83, 30.41], [-10.87, -3.18, 40.83], [-10.28, -1.22, 40.25], [-10.08, -3.96, 38.92], [-9.49, -2.0, 38.29], [-10.86, -3.17, 36.99], [-10.27, -1.22, 36.34], [-10.08, -3.96, 35.06], [-9.49, -2.0, 34.38], [-10.85, -3.18, 33.09], [-10.27, -1.22, 32.38], [-10.07, -3.97, 31.11], [-9.47, -2.02, 30.4], [-3.43, -5.53, 40.83], [-2.84, -3.57, 40.25], [-12.82, -6.31, 38.92], [-12.24, -4.35, 38.29], [-3.42, -5.53, 36.99], [-2.83, -3.57, 36.34], [-12.82, -6.31, 35.06], [-12.23, -4.35, 34.38], [-3.42, -5.53, 33.08], [-2.83, -3.57, 32.39], [-12.82, -6.31, 31.11], [-12.26, -4.33, 30.42], [-6.17, -7.88, 40.83], [-5.58, -5.92, 40.25], [-5.38, -8.66, 38.92], [-4.79, -6.7, 38.29], [-6.16, -7.88, 36.99], [-5.58, -5.92, 36.34], [-5.38, -8.66, 35.06], [-4.79, -6.7, 34.38], [-6.16, -7.89, 33.1], [-5.57, -5.93, 32.38], [-5.38, -8.67, 31.12], [-4.8, -6.69, 30.41], [-3.82, -0.04, 40.83], [-8.32, -8.27, 40.25], [-3.03, -0.82, 38.92], [-7.54, -9.05, 38.29], [-3.81, -0.04, 36.99], [-8.32, -8.27, 36.34], [-3.03, -0.83, 35.06], [-7.53, -9.05, 34.39], [-3.81, -0.04, 33.11], [-8.31, -8.29, 32.4], [-3.01, -0.82, 31.18], [-7.54, -9.07, 30.42], [-12.04, -7.1, 40.83], [-11.45, -5.14, 40.25], [-11.26, -7.88, 38.92], [-10.67, -5.92, 38.29], [-12.04, -7.09, 36.99], [-11.45, -5.14, 36.34], [-11.25, -7.88, 35.06], [-10.67, -5.92, 34.38], [-12.04, -7.09, 33.09], [-11.45, -5.14, 32.37], [-11.25, -7.88, 31.15], [-10.64, -5.95, 30.42], [-14.78, -9.45, 40.83], [-4.01, -7.49, 40.25], [-8.91, -0.04, 38.92], [-13.41, -8.27, 38.29], [-14.78, -9.44, 36.99], [-4.01, -7.49, 36.34], [-8.9, -0.04, 35.06], [-13.41, -8.27, 34.38], [-14.78, -9.45, 33.09], [-4.01, -7.49, 32.38], [-8.9, -0.05, 31.16], [-13.42, -8.26, 30.4]], "largest_force_eV_per_A": 0.05}, "run_times": ["structure search with the learned potential PET-MAD and D3 (252 atoms): 325 s on 16 vCPUs (AMD EPYC).", "r²SCAN+rVV10 potentials and edges of a bulk crystal in our DFT code (24 atoms): 32 s on 16 vCPUs (Intel Xeon).", "HSE06 band edges of a bulk crystal in our DFT code (24 atoms): 33 s on 60 vCPUs (Intel Xeon).", "r²SCAN+rVV10 relaxation of a slab in our DFT code, 3 runs (96 to 252 atoms): 67 to 1,508 s each on 16 vCPUs (Intel Xeon).", "r²SCAN+rVV10 single point of a slab in our DFT code (252 atoms): 326 s on 60 vCPUs (AMD EPYC).", "r²SCAN+rVV10 single point of a slab in our DFT code, 2 runs (96 to 156 atoms): 50 to 211 s each on 16 vCPUs (Intel Xeon)."]}